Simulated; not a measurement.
{"material": "P4mm PbTiO₃(100) on Fm-3m CaS(100)", "family": "junctions of semiconductors and insulators", "design": {"substrate": "CaS", "film": "PbTiO3", "fit": 1}, "method": "One abrupt interface between two stoichiometric slabs in vacuum, at 0 K, with the film strained to the substrate. Each crystal was relaxed beforehand in r²SCAN+rVV10 in VASP. The learned potential PET-MAD ranked its faces and endings, and with D3 chose the arrangement, and but for a ferromagnet set the film's thinning and inner displacements and each slab's far face, which DFT holds as they are. r²SCAN+rVV10 in our DFT code (PAW, 480 eV, dipole correction) relaxed up to 6 Å on each side of the interface, and the same atoms of each slab alone, for up to three pairs of endings. The values are those of the pair with the highest work of separation less what its two cuts cost in the potential. Band edges are those of the unstrained bulk crystals in HSE06, plus any spin–orbit shift from r²SCAN in VASP, lined up by the atoms' potentials in each slab's middle, and followed to the interface along any field there.", "check_against_measurements": {"summary": "The valence offsets were compared with published measurements on 103 pairs, whatever face was measured, and the conduction offsets on 40, many of them derived from measured gaps. They were 0.91 and 0.93 eV off (root mean square). Half of the valence offsets were within 0.38 eV, but 19 missed by over 1 eV, and the worst by 3.9 eV. Sorted afterwards, those with a face that is said to be made neutral by a partly filled plane, or with a warning of a field, did no better than predicting no change, and those with a gap of over 6 eV were about 1.2 eV off. The work and the dipole are unchecked. About a fifth of the library was added after this comparison: most of its magnets, ordered alloys and semimetals, every crystal of over 24 atoms, and those with Pr, Nd or a noble gas.", "properties": {"valence offset": {"bar": "missed, with a mean error in a change of 0.92 eV, against a bar of 0.35 and 1.76 for predicting no change", "least_change_taken_as_resolved": "0.95 eV"}, "conduction offset": {"bar": "missed, with a mean error in a change of 0.70 eV, against a bar of 0.35 and 1.42 for predicting no change", "least_change_taken_as_resolved": "0.95 eV"}}}, "known_limit": "Where a line on other endings gives only their values, their warnings weren't printed. Such an ending may have a field, charge in its bands, next to no gap or rearranged atoms, as about half of those in a test of junctions did. Our DFT code often warns that a k-mesh, which is shifted off Γ, lacks the crystal's symmetry. For 107 bulk crystals with that warning, the HSE06 gaps were within 0.1 eV of VASP's. Its effect on the slabs is untested.", "warnings": ["Nothing tests whether the two crystals would react, or whether this interface could be grown. Other faces, endings or oxygen contents can give very different values."], "substrate": {"formula": "CaS", "space_group": "Fm-3m", "lattice_lengths_A": [5.684, 5.684, 5.684], "face": "(100)", "cells_in_the_ending": 1, "outer_planes_before_relaxing": "CaS, CaS at 2.8 Å", "hse06_gap_eV": 3.4, "spin_orbit_coupling_included": false, "bare_ionisation_energy_eV": 5.34, "bare_electron_affinity_eV": 1.95}, "film": {"formula": "PbTiO3", "space_group": "P4mm", "lattice_lengths_A": [3.895, 3.895, 4.133], "face": "(100)", "cells_in_the_ending": 1, "outer_planes_before_relaxing": "TiO₂, PbO at 1.9 Å", "hse06_gap_eV": 2.86, "spin_orbit_coupling_included": true, "bare_ionisation_energy_eV": 6.12, "bare_electron_affinity_eV": 3.26}, "fit": "1 cell of PbTiO₃(100) on 1 of CaS(100), with [001] along [011], in 16.2 Å² and 39 atoms; the film is strained by +3.2% and −2.8% in the plane and −0.2% along its normal", "values": {"valence_offset_eV": -1.06, "conduction_offset_eV": -1.59, "work_of_separation_J_per_m2": 1.74, "shortest_distance_across_A": 2.43, "interface_dipole_eV": -0.28, "alignment": "staggered (type II), with the lower conduction edge in PbTiO₃ and the higher valence edge in CaS"}, "standard_errors": {}, "definitions": {"valence_offset_eV": "The film's valence edge less the substrate's.", "conduction_offset_eV": "The film's conduction edge less the substrate's.", "work_of_separation_J_per_m2": "The energy to part the interface into two relaxed slabs, with the film still strained.", "shortest_distance_across_A": "The shortest distance between an atom of the substrate and one of the film.", "interface_dipole_eV": "How far joining raises the film's levels against the substrate's, from where a common vacuum level puts them."}, "search": ["the learned potential PET-MAD, with D3's dispersion, relaxed 32 placings of 2 pairs of endings, and has a work of separation of 1.82 J/m² for this one", "CaS ends, before relaxing and in one cell of its face, in CaS, CaS at 2.8 Å", "PbTiO₃ ends, before relaxing and in one cell of its face, in TiO₂, PbO at 1.9 Å"], "other_endings": ["in the same DFT with PbTiO₃ ending in PbO, TiO₂ at 1.9 Å, which ranks 0.77 J/m² behind: valence offset −0.33 eV, conduction offset −0.86 eV, dipole −0.39 eV and work of separation 0.97 J/m²"], "bonding": "shortest distance across 2.43 Å (Ti–S, the film's atom first); contacts within 1.17 times their covalent radii and 0.7 Å of both atoms' shortest: Ti–S 6.2 per nm² at 2.43 Å, O–Ca 12.4 per nm² at 2.73 Å", "structure": {"cell_A": [[4.019, 0.0, 0.0], [0.0, 4.019, 0.0], [0.0, 0.0, 50.4]], "symbols": "Ca S Ca S Ca S Ca S Ca S Ca S Ca S Pb O Ti O O Pb O Ti O O Pb O Ti O O Pb O Ti O O Pb O Ti O O", "substrate_atoms": 14, "positions_from_the_learned_potential_A": [[0.0, 4.02, 6.93], [2.01, 2.01, 6.85], [2.01, 2.01, 9.69], [0.0, 4.02, 9.72], [0.0, 0.0, 12.55], [2.01, 2.01, 12.55], [2.01, 2.01, 15.39], [0.0, 0.0, 15.39], [0.0, 0.0, 18.23], [2.01, 2.01, 18.23], [2.01, 2.01, 21.02], [0.0, 0.0, 21.1], [4.0, 0.03, 24.22], [2.03, 2.0, 23.75], [3.72, 0.31, 43.49], [2.13, 1.9, 43.55], [1.91, 2.12, 41.71], [0.07, 1.88, 41.69], [2.15, 3.96, 41.69], [3.82, 0.23, 39.68], [2.13, 1.9, 39.71], [1.9, 2.13, 37.78], [0.09, 1.9, 37.79], [2.11, 3.95, 37.79], [3.81, 0.2, 35.84], [2.14, 1.92, 35.84], [1.9, 2.13, 33.9], [0.09, 1.9, 33.9], [2.11, 3.95, 33.9], [3.81, 0.2, 31.95], [2.14, 1.92, 31.96], [1.9, 2.12, 30.03], [0.08, 1.93, 30.02], [2.11, 3.96, 30.02], [3.81, 0.19, 28.08], [2.13, 1.92, 28.09], [1.9, 2.13, 26.17], [0.08, 1.96, 26.11], [2.08, 3.96, 26.12]], "relaxed_positions_A": [[0.0, 4.02, 6.93], [2.01, 2.01, 6.85], [2.01, 2.01, 9.69], [0.0, 4.02, 9.72], [0.0, 0.0, 12.55], [2.01, 2.01, 12.55], [2.01, 2.01, 15.39], [0.0, 0.0, 15.39], [0.0, 0.0, 18.23], [2.01, 2.01, 18.23], [2.01, 2.01, 21.02], [0.0, 0.0, 21.11], [4.0, 0.02, 24.19], [2.03, 2.0, 23.76], [3.72, 0.31, 43.5], [2.13, 1.9, 43.56], [1.91, 2.12, 41.73], [0.07, 1.88, 41.7], [2.15, 3.96, 41.7], [3.81, 0.22, 39.69], [2.13, 1.9, 39.72], [1.9, 2.13, 37.8], [0.08, 1.89, 37.8], [2.11, 3.95, 37.8], [3.8, 0.2, 35.85], [2.13, 1.91, 35.86], [1.9, 2.13, 33.91], [0.08, 1.89, 33.91], [2.11, 3.95, 33.91], [3.8, 0.2, 31.97], [2.13, 1.91, 31.97], [1.9, 2.12, 30.04], [0.08, 1.93, 30.03], [2.1, 3.96, 30.03], [3.81, 0.19, 28.08], [2.13, 1.91, 28.1], [1.9, 2.13, 26.18], [0.07, 1.95, 26.13], [2.08, 3.96, 26.13]], "largest_force_eV_per_A": 0.071}, "run_times": ["structure search with the learned potential PET-MAD and D3 (39 atoms): 112 s on 16 vCPUs (AMD EPYC).", "r²SCAN+rVV10 potentials and edges of a bulk crystal in our DFT code, 2 runs (2 to 5 atoms): 4 s each on 16 vCPUs (AMD EPYC).", "HSE06 band edges of a bulk crystal in our DFT code, 2 runs (2 to 5 atoms): 10 s each on 16 vCPUs (AMD EPYC, Intel Xeon).", "r²SCAN+rVV10 relaxation of a slab in our DFT code, 5 runs (14 to 39 atoms): 11 to 324 s each on 16 vCPUs (AMD EPYC, Intel Xeon).", "r²SCAN+rVV10 single point of a slab in our DFT code, 5 runs (14 to 39 atoms): 10 to 38 s each on 16 vCPUs (AMD EPYC, Intel Xeon)."]}